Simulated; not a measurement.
{"formula": "Ca5TaN5", "space_group": "Pbcm", "property": "elastic stiffness", "method": {"name": "r²SCAN, from the stresses under strains of about 1% with the atoms relaxed, at 0 K", "program": "dft", "known_error": "In our tests of r²SCAN on semiconductors and insulators without moments, the bulk modulus was typically 6% from the measured one (167 crystals), and the shear modulus 4%, mostly too high (57)."}, "notes": ["The constants are the independent ones, in Voigt's notation, with x along a and y in the plane of a and b.", "The first three moduli are a polycrystal's, as Hill's means of Reuss's and Voigt's bounds, and they give the sound speeds and the Debye temperature. The hydrostatic bulk modulus is a single crystal's, in the limit of zero pressure. The minimum conductivity is Cahill's estimate of what vibrations alone would carry in the same solid fully disordered, at high temperature, and isn't the crystal's.", "An elastically stable crystal can still have unstable vibrations.", "The values leave out spin–orbit coupling.", "The remaining notes are on the crystal's structure and ground state.", "The gap in r²SCAN is typically 20 to 30% too narrow, by our tests."], "values": {"bulk_modulus_GPa": 93.6, "shear_modulus_GPa": 46.6, "young_modulus_GPa": 120, "poisson_ratio": 0.29, "elastically_stable": true, "elastic_constants_GPa": {"C11": 161, "C12": 35.7, "C13": 74.4, "C22": 180, "C23": 57.2, "C33": 170, "C44": 51.9, "C55": 50.9, "C66": 26.8}, "density_g_per_cm3": 4.2, "hydrostatic_bulk_modulus_GPa": 93.2, "bulk_modulus_bounds_GPa": [93.2, 94.0], "shear_modulus_bounds_GPa": [44.3, 48.8], "universal_anisotropy_index": 0.52, "bulk_over_shear_modulus": 2.01, "young_moduli_along_x_y_z_GPa": [127, 160, 126], "linear_compressibilities_along_x_y_z_per_TPa": [4.07, 3.86, 2.79], "longitudinal_sound_speed_km_per_s": 6.09, "transverse_sound_speed_km_per_s": 3.33, "mean_sound_speed_km_per_s": 3.71, "debye_temperature_K": 437, "minimum_lattice_thermal_conductivity_W_per_m_K": 1.1}, "structure": {"cell": {"a": 6.134, "b": 16.931, "c": 6.88}, "sites": [["Ca", "4c", 0.0287, 0.25, 0], ["Ca", "4d", 0.177, 0.0806, 0.25], ["Ca", "4d", 0.4966, 0.2351, 0.25], ["Ca", "8e", 0.3099, 0.5798, 0.0059], ["Ta", "4d", 0.2601, 0.4066, 0.25], ["N", "4d", 0.0403, 0.9431, 0.25], ["N", "4d", 0.1517, 0.676, 0.25], ["N", "4d", 0.4635, 0.4935, 0.25], ["N", "8e", 0.3423, 0.1569, 0.5221]], "relaxed_in": "r²SCAN", "starting_structure": "a guess, made by putting other elements into another crystal's structure, and relaxing or resizing it with learned potentials"}, "ground_state": {"method": "r²SCAN", "program": "dft", "energy_above_hull_meV_per_atom": 0, "magnetic_order": "none"}, "run_times": {"this_property": ["r²SCAN relaxation in a fixed cell for the elastic constants, 7 runs (44 atoms, 32 k-points): from 19 s (4 steps) to 82 s (5 steps) on 16 vCPUs, summing to 5.1 min."]}}